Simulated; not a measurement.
{"formula": "Sr2As6O11", "space_group": "P1", "property": "surface energy and band edges", "of": {"face": "(0 1 0)", "terminations": ["As, with O at 0.28 Å beneath it as cut", "O, with SrO at 0.28 Å beneath it as cut"]}, "method": {"name": "r²SCAN on a slab", "program": "dft"}, "notes": ["The cut breaks 8.6 Sr–O (2.51 to 2.79 Å) and 2.1 As–O (1.86 Å) bonds per nm², for the two new faces together.", "The slab's two sides differ, so its energy and stress are their means, and any pair of numbers is in the order of the terminations.", "The slab is bare and stoichiometric. A learned potential (PET-OMat) chose its cut.", "The remaining notes are on the crystal's structure and ground state.", "The gap in r²SCAN is typically 20 to 30% too narrow, by our tests."], "caution": "Some of these results are doubtful; see the notes after them.", "structure": {"cell": {"a": 5.206, "b": 6.895, "c": 8.998, "alpha": 70.06, "beta": 84.93, "gamma": 82.23}, "sites": [["Sr", "1a", 0, 0, 0], ["Sr", "1a", 0.4536, 0.6241, 0.8458], ["As", "1a", 0.0386, 0.9151, 0.5452], ["As", "1a", 0.4752, 0.7053, 0.3458], ["As", "1a", 0.4963, 0.1886, 0.2569], ["As", "1a", 0.5069, 0.1588, 0.7162], ["As", "1a", 0.9704, 0.4447, 0.1708], ["As", "1a", 0.979, 0.4305, 0.6253], ["O", "1a", 0.0127, 0.6357, 0.9973], ["O", "1a", 0.1131, 0.9737, 0.7042], ["O", "1a", 0.2036, 0.7481, 0.2474], ["O", "1a", 0.2275, 0.2472, 0.1308], ["O", "1a", 0.233, 0.3357, 0.7656], ["O", "1a", 0.3563, 0.773, 0.5235], ["O", "1a", 0.5166, 0.9645, 0.893], ["O", "1a", 0.6258, 0.9482, 0.2361], ["O", "1a", 0.7089, 0.3353, 0.1018], ["O", "1a", 0.7331, 0.3168, 0.7689], ["O", "1a", 0.8899, 0.6741, 0.6577]], "relaxed_in": "r²SCAN", "starting_structure": "a guess, made by putting other elements into another crystal's structure, and relaxing or resizing it with learned potentials", "slab": {"atoms": 57, "thickness_A": 19.3, "surface_cell": {"a": 5.21, "b": 9.0, "gamma": 95.1}}}, "values": {"mean_surface_energy_J_per_m2": null, "ionisation_energy_eV": null, "electron_affinity_eV": null}, "ground_state": {"method": "r²SCAN", "program": "dft", "energy_above_hull_meV_per_atom": 5, "magnetic_order": "none"}, "notes_on_the_results": {"notes": ["As cut, the slab has an electric field inside, from a polar cut or from charge that passes between its sides, and it wasn't relaxed. Another termination of this face needn't have one. Such a field tilts a slab's levels, and makes its energy depend on its thickness. So its figures are unreliable, and none is given as a value."], "on_the_method": {"known_error": "None applies, since it gives no value."}}, "run_times": {"this_property": ["The learned potential PET-OMat, first guess at the structure, which DFT may not use (19 atoms): 17 s on 4 vCPUs (AMD EPYC).", "The learned potential PET-OMat, screening and relaxations of candidate slabs, 5 runs (at most 128 atoms): from 3.8 min (1 face) to 16 min (15 faces) on 16 vCPUs (AMD EPYC), summing to 32 min.", "r²SCAN single point, 20 runs: from 15 s (19 atoms, 54 k-points) to 14 min (114 atoms, 44 k-points, cell with vacuum) on 16 vCPUs, summing to 64 min.", "r²SCAN single point, 3 runs (19 atoms): from 20 s (45 k-points) to 34 s (48 k-points) on 4 vCPUs (Intel Xeon), summing to 84 s.", "r²SCAN relaxation in a fixed cell, 5 runs (cell with vacuum): from 81 s (57 atoms, 6 k-points, 8 steps) to 7.8 min (114 atoms, 21 k-points, 5 steps) on 16 vCPUs, summing to 23 min.", "r²SCAN single point with band energies, 2 runs (cell with vacuum): 3.2 min (76 atoms, 9 k-points, bands at 20 k-points) and 12 min (114 atoms, 44 k-points, bands at 22 k-points) on 16 vCPUs.", "r²SCAN single point with band energies, 2 runs (19 atoms, bands at 1 k-point): 16 s (18 k-points) and 19 s (24 k-points) on 4 vCPUs (Intel Xeon).", "HSE06 single point with band energies (19 atoms, 18 k-points, bands at 2 k-points): 31 s on 16 vCPUs (Intel Xeon).", "Together these used 36 vCPU-hours.", "These runs were for 5 cuts of its faces together."]}}